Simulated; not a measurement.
{"material": "R-3c LaCuO₃(01-12) on R-3 CaSnO₃(10-14)", "family": "metals on semiconductors and insulators", "design": {"substrate": "CaSnO3 R-3", "film": "LaCuO3", "fit": 1}, "method": "One abrupt interface between two stoichiometric slabs in vacuum, at 0 K, with the film strained to the substrate. Indices are on the axes of each space group's standard setting. Each crystal was relaxed beforehand in r²SCAN+rVV10 in VASP. The learned potential PET-MAD ranked its faces and endings, and with D3 chose the arrangement, and but for magnetic metals and some other magnets set the film's thinning and inner displacements and each slab's far face, which DFT holds as they are. r²SCAN+rVV10 in our DFT code (PAW, 480 eV, dipole correction) relaxed up to 6 Å on each side of the interface, and the same atoms of each slab alone, for up to three pairs of endings. The values are those of the pair with the highest work of separation less the cost of its two cuts, which is the potential's less what the bare slabs gain in DFT. Band edges are those of the unstrained bulk crystals in HSE06, plus any spin–orbit shift from r²SCAN in VASP, lined up by the atoms' potentials in each slab's middle, and followed to the interface along any field there.", "check_against_measurements": {"summary": "The barriers were compared with published measurements on 249 pairs, whatever face was measured and with a pair's two barriers related by its measured gap, and were 0.45 eV off for electrons and 0.53 for holes (root mean square), with the largest misses on wide gaps. Their differences between two substrates under one metal beat predicting none, though for electrons only narrowly without the gaps of over 5 eV, but those between two metals on one substrate didn't: they were 0.44 eV off against 0.38, though 70% of those measured at 0.2 eV or more had the right sign. The works were compared with those of 62 pairs, mostly from liquid drops on ceramics or glass and then raised by 28% (the median by which the solid metals' calculated surface energies exceed their liquids' measured surface tensions), and were 0.76 J/m² too high on average, most of all on nitrides, SiC and diamond, and their differences were worse than predicting none (1.04 against 0.54 J/m²). The dipole is unchecked. Where two metals' barriers were calculated to differ by 0.65 eV or more, the measured difference was typically a third of that, so a ranking of metals is the calculation's, and may not hold in real contacts. The 25 electron barriers that were calculated at 0.6 eV or less, with 1.5 eV or more for holes, were 0.5 eV too low on average. About a fifth of the library was added after this comparison: most of its magnets, ordered alloys and semimetals, every crystal of over 24 atoms, and those with Pr, Nd or a noble gas. Eleven electron barriers with those metals, seven of them Cr's, were then 0.77 eV off, or 0.43 without Cr on BN, which was 2.2 eV too low. Three more were stopped unfinished.", "properties": {"electron barrier": {"bar": "missed, with an error in a change of substrate of 0.63 eV, against a bar of 0.40 and 1.31 for predicting no change", "least_change_taken_as_resolved": "0.65 eV"}, "hole barrier": {"bar": "missed, with an error in a change of substrate of 0.80 eV, against a bar of 0.40 and 1.71 for predicting no change", "least_change_taken_as_resolved": "0.8 eV"}}, "failed": {"a barrier's change between two metals on one substrate": "an error of 0.44 eV, against a bar of 0.40 and 0.38 for predicting no change", "work of separation": "an error in a change of 1.04 J/m², against a bar of 0.45 and 0.54 for predicting no change"}}, "known_limit": "Against measurements of liquid metals on crystals with a gap, this method's works of separation did worse than predicting no change. They are those of ideal, clean faces, and can be many times the measured ones, above all on diamond, SiC and nitrides. Our DFT code often warns that a k-mesh, which is shifted off Γ, lacks the crystal's symmetry. For 107 bulk crystals with that warning, the HSE06 gaps were within 0.1 eV of VASP's. Its effect on the slabs is untested.", "warnings": ["Nothing tests how far the two crystals would react in time, or whether this interface could be grown. Other faces, endings or oxygen contents can give very different values."], "caution": "Some of these results are doubtful; see the notes after them.", "substrate": {"formula": "CaSnO3", "space_group": "R-3", "lattice_lengths_A": [5.504, 5.504, 15.254], "face": "(10-14)", "cells_in_the_ending": 1, "outer_planes_before_relaxing": "O, SnO₂ at 0.8 Å, Ca at 1.1 Å, CaSn at 1.5 Å", "on_the_relaxed_bare_face": "each element's outermost atom lies at a depth of 0.0 Å for O, 1.0 Å for Sn and 1.1 Å for Ca", "hse06_gap_eV": 4.8, "r2scan_rvv10_gap_without_spin_orbit_coupling_eV": 3.74, "spin_orbit_coupling_included": true, "bare_ionisation_energy_eV": 7.89, "bare_electron_affinity_eV": 3.09}, "film": {"formula": "LaCuO3", "space_group": "R-3c", "lattice_lengths_A": [5.47, 5.47, 13.144], "face": "(01-12)", "cells_in_the_ending": 1, "outer_planes_before_relaxing": "La₂O₂, Cu₂O₂ at 1.8 Å, O₂ at 2.1 Å", "on_the_relaxed_bare_face": "each element's outermost atom lies at a depth of 0.0 Å for O, 0.5 Å for La and 2.1 Å for Cu", "note": "The lattice lengths are the unstrained crystal's, and the bare levels the strained film's.", "bare_work_function_eV": 3.26}, "fit": "3 cells of LaCuO₃(01-12) on 2 of CaSnO₃(10-14), with [2-1-10] along [1-210], in 89.6 Å² and 230 atoms; the film is strained by +0.6% and +0.5% in the plane and −0.2% along its normal", "values": {"electron_barrier_eV": 2.35, "hole_barrier_eV": 2.45, "work_of_separation_J_per_m2": 1.44, "shortest_distance_across_A": 2.1, "interface_dipole_eV": -2.17}, "standard_errors": {}, "definitions": {"electron_barrier_eV": "The substrate's conduction edge less the Fermi level.", "hole_barrier_eV": "The Fermi level less the substrate's valence edge.", "work_of_separation_J_per_m2": "The energy to part the interface into two relaxed slabs, with the film still strained.", "shortest_distance_across_A": "The shortest distance between an atom of the substrate and one of the film.", "interface_dipole_eV": "How far joining raises the film's levels against the substrate's, from where a common vacuum level puts them."}, "search": ["the learned potential PET-MAD, with D3's dispersion, relaxed 32 placings of 2 pairs of endings, and has a work of separation of 1.50 J/m² for this one", "CaSnO₃ ends, before relaxing and in one cell of its face, in O, SnO₂ at 0.8 Å, Ca at 1.1 Å, CaSn at 1.5 Å", "LaCuO₃ ends, before relaxing and in one cell of its face, in La₂O₂, Cu₂O₂ at 1.8 Å, O₂ at 2.1 Å"], "other_endings": ["in the same DFT with LaCuO₃ ending in Cu₂O₂, O₂ at 0.4 Å, La₂O₂ at 2.1 Å, which ranks 0.18 J/m² behind: electron barrier 3.59 eV, hole barrier 1.21 eV, dipole −0.23 eV and work of separation 1.25 J/m², with a bare work function of 6.44 eV for LaCuO₃ and Cu–O nearest across (its joined cell's furthest atom, of O, moved 0.80 Å; less sure, for a field in a slab)"], "bonding": "shortest distance across 2.10 Å (O–Sn, the film's atom first); contacts within 1.17 times their covalent radii and 0.7 Å of both atoms' shortest: O–Sn 2.2 per nm² at 2.10–2.14 Å, O–Ca 3.3 per nm² at 2.26–2.56 Å, La–O 7.8 per nm² at 2.38–3.07 Å, La–Ca 1.1 per nm² at 3.55 Å", "structure": {"cell_A": [[5.504, 0.0, 0.0], [0.0, 16.278, 0.0], [0.0, 0.0, 44.8]], "symbols": "O O O Sn Ca Ca Sn O O O O O O Sn Ca Ca Sn O O O O O O Sn Ca Ca Sn O O O O O O Sn Ca Ca Sn O O O O O O Sn Ca Ca Sn O O O O O O Sn Ca Ca Sn O O O O O O Sn Ca Ca Sn O O O O O O Sn Ca Ca Sn O O O O O O Sn Ca Ca Sn O O O O O O Sn Ca Ca Sn O O O O O O Sn Ca Ca Sn O O O O O O Sn Ca Ca Sn O O O O O O Sn Ca Ca Sn O O O O O O Sn Ca Ca Sn O O O O O Cu Cu O O La La O O O O Cu Cu O O La La O O O O Cu Cu O O La La O O O O Cu Cu O O La La O O O O Cu Cu O O La La O O O O Cu Cu O O La La O O O O Cu Cu O O La La O O O O Cu Cu O O La La O O O O Cu Cu O O La La O O", "substrate_atoms": 140, "positions_from_the_learned_potential_A": [[3.83, 0.21, 6.56], [5.06, 5.6, 7.18], [0.91, 1.28, 7.27], [5.43, 7.57, 7.53], [5.49, 3.33, 7.64], [2.92, 5.33, 7.94], [2.73, 0.9, 8.08], [1.75, 7.17, 8.41], [3.36, 2.91, 8.28], [4.33, 8.09, 9.17], [1.13, 4.16, 9.41], [2.09, 1.3, 10.08], [3.7, 5.09, 10.13], [2.74, 3.21, 10.35], [2.74, 7.13, 10.61], [0.01, 0.78, 10.88], [0.0, 4.69, 11.06], [4.54, 2.82, 11.27], [0.66, 6.6, 11.37], [1.63, 3.71, 12.02], [3.88, 7.91, 12.4], [4.84, 5.01, 13.06], [0.96, 0.67, 13.12], [0.0, 6.93, 13.35], [0.0, 2.7, 13.54], [2.75, 4.5, 13.85], [2.75, 0.27, 14.04], [1.79, 6.53, 14.27], [3.42, 2.19, 14.34], [4.38, 7.43, 14.99], [1.12, 3.49, 15.38], [2.09, 0.59, 16.04], [3.71, 4.39, 16.1], [2.75, 2.51, 16.33], [2.75, 6.43, 16.52], [0.0, 0.08, 16.83], [5.5, 3.99, 17.02], [4.54, 2.11, 17.25], [0.67, 5.91, 17.31], [1.63, 3.01, 17.97], [3.88, 7.21, 18.35], [4.84, 4.31, 19.01], [0.96, 8.11, 19.07], [0.0, 6.23, 19.3], [0.0, 2.01, 19.5], [2.75, 3.8, 19.8], [2.75, 7.71, 20.0], [1.79, 5.83, 20.23], [3.42, 1.5, 20.29], [4.38, 6.73, 20.95], [1.12, 2.8, 21.33], [2.1, 8.04, 22.01], [3.72, 3.72, 22.09], [2.77, 1.81, 22.27], [2.81, 5.77, 22.55], [0.02, 7.53, 22.82], [0.03, 3.31, 22.98], [4.59, 1.44, 23.13], [0.71, 5.23, 23.27], [1.65, 2.31, 23.9], [4.0, 6.53, 24.38], [5.01, 3.57, 25.05], [1.08, 7.44, 25.18], [0.17, 5.52, 25.29], [0.09, 1.17, 25.34], [2.9, 2.97, 25.65], [2.92, 7.05, 26.09], [1.99, 5.11, 26.14], [3.54, 0.79, 25.8], [4.54, 5.97, 26.93], [3.83, 8.35, 6.56], [5.06, 13.74, 7.18], [0.91, 9.42, 7.27], [5.43, 15.7, 7.53], [5.49, 11.47, 7.64], [2.92, 13.46, 7.94], [2.73, 9.04, 8.08], [1.75, 15.31, 8.41], [3.36, 11.05, 8.28], [4.33, 16.23, 9.17], [1.13, 12.3, 9.41], [2.09, 9.44, 10.08], [3.7, 13.23, 10.13], [2.74, 11.34, 10.35], [2.74, 15.27, 10.61], [0.01, 8.92, 10.88], [0.0, 12.83, 11.06], [4.54, 10.96, 11.27], [0.66, 14.74, 11.37], [1.63, 11.85, 12.02], [3.88, 16.05, 12.4], [4.84, 13.15, 13.06], [0.96, 8.81, 13.12], [0.0, 15.07, 13.35], [-0.0, 10.84, 13.54], [2.75, 12.63, 13.85], [2.75, 8.41, 14.04], [1.79, 14.67, 14.27], [3.42, 10.33, 14.34], [4.38, 15.57, 14.99], [1.12, 11.63, 15.38], [2.09, 8.73, 16.04], [3.71, 12.53, 16.1], [2.75, 10.65, 16.33], [2.75, 14.56, 16.52], [-0.0, 8.22, 16.83], [5.5, 12.13, 17.02], [4.54, 10.25, 17.25], [0.67, 14.05, 17.31], [1.63, 11.15, 17.97], [3.88, 15.35, 18.35], [4.84, 12.45, 19.01], [0.96, 16.25, 19.07], [0.0, 14.37, 19.3], [-0.0, 10.15, 19.5], [2.75, 11.94, 19.8], [2.75, 15.85, 20.0], [1.79, 13.97, 20.23], [3.42, 9.63, 20.29], [4.38, 14.87, 20.95], [1.12, 10.94, 21.33], [2.09, 16.17, 21.96], [3.7, 11.82, 22.04], [2.75, 9.97, 22.31], [2.67, 13.82, 22.45], [5.47, 15.67, 22.68], [5.48, 11.42, 23.0], [4.55, 9.55, 23.22], [0.6, 13.32, 23.22], [1.64, 10.52, 23.97], [3.76, 14.58, 24.21], [4.77, 11.77, 25.01], [0.92, 15.52, 24.71], [5.38, 13.76, 25.18], [0.05, 9.51, 25.56], [2.66, 11.43, 25.86], [2.62, 15.31, 25.79], [1.56, 13.39, 26.24], [3.54, 9.0, 26.4], [4.25, 14.3, 26.82], [1.71, 0.3, 38.09], [1.75, 3.02, 38.09], [3.1, 1.64, 38.24], [0.35, 15.2, 38.24], [4.49, 2.98, 37.97], [4.47, 0.27, 37.97], [3.09, 15.21, 36.43], [0.35, 1.64, 36.43], [0.53, 15.18, 36.19], [2.92, 1.62, 36.19], [4.32, 3.12, 34.48], [4.64, 0.41, 34.46], [0.34, 15.18, 34.36], [3.11, 1.61, 34.36], [1.85, 0.13, 34.12], [1.6, 2.85, 34.13], [0.36, 1.56, 32.53], [3.12, 15.11, 32.57], [3.39, 1.53, 32.49], [0.09, 15.2, 32.47], [1.75, 0.28, 30.48], [1.87, 2.93, 30.66], [3.21, 1.57, 30.51], [0.4, 15.18, 30.48], [4.55, 2.86, 30.35], [4.53, 0.21, 30.03], [3.12, 15.0, 28.84], [0.67, 1.73, 28.76], [1.5, 16.05, 27.45], [2.59, 2.54, 27.83], [1.71, 11.15, 38.09], [1.75, 13.87, 38.09], [3.1, 12.49, 38.24], [0.35, 9.78, 38.24], [4.49, 13.84, 37.97], [4.47, 11.12, 37.97], [3.09, 9.78, 36.43], [0.35, 12.49, 36.43], [0.53, 9.76, 36.19], [2.92, 12.47, 36.19], [4.32, 13.97, 34.48], [4.64, 11.27, 34.46], [0.34, 9.75, 34.36], [3.11, 12.46, 34.36], [1.85, 10.98, 34.12], [1.6, 13.7, 34.13], [0.34, 12.41, 32.46], [3.09, 9.71, 32.54], [3.36, 12.43, 32.32], [0.05, 9.73, 32.49], [1.57, 11.08, 30.55], [1.78, 13.86, 30.54], [3.14, 12.36, 30.43], [0.29, 9.69, 30.51], [4.69, 13.74, 30.27], [4.48, 10.95, 30.16], [2.9, 9.65, 28.71], [0.45, 12.37, 28.59], [0.99, 10.42, 27.44], [2.94, 12.29, 28.53], [1.71, 5.73, 38.09], [1.75, 8.44, 38.09], [3.1, 7.06, 38.24], [0.35, 4.35, 38.24], [4.49, 8.41, 37.97], [4.47, 5.7, 37.97], [3.09, 4.36, 36.43], [0.35, 7.07, 36.43], [0.53, 4.33, 36.19], [2.92, 7.04, 36.19], [4.32, 8.55, 34.48], [4.64, 5.84, 34.46], [0.34, 4.32, 34.36], [3.11, 7.04, 34.36], [1.85, 5.56, 34.12], [1.6, 8.27, 34.13], [0.32, 6.98, 32.55], [3.11, 4.26, 32.51], [3.36, 7.12, 32.49], [0.09, 4.27, 32.41], [1.67, 5.74, 30.69], [1.72, 8.44, 30.57], [3.06, 7.06, 30.57], [0.34, 4.28, 30.57], [4.5, 8.33, 30.13], [4.34, 5.68, 30.46], [3.01, 4.49, 28.71], [0.27, 6.81, 28.79], [0.51, 4.34, 28.71], [2.45, 7.14, 28.12]], "relaxed_positions_A": [[3.83, 0.21, 6.56], [5.06, 5.6, 7.18], [0.91, 1.28, 7.27], [5.43, 7.57, 7.53], [5.49, 3.33, 7.64], [2.92, 5.33, 7.94], [2.73, 0.9, 8.08], [1.75, 7.17, 8.41], [3.36, 2.91, 8.28], [4.33, 8.09, 9.17], [1.13, 4.16, 9.41], [2.09, 1.3, 10.08], [3.7, 5.09, 10.13], [2.74, 3.21, 10.35], [2.74, 7.13, 10.61], [0.01, 0.78, 10.88], [0.0, 4.69, 11.06], [4.54, 2.82, 11.27], [0.66, 6.6, 11.37], [1.63, 3.71, 12.02], [3.88, 7.91, 12.4], [4.84, 5.01, 13.06], [0.96, 0.67, 13.12], [0.0, 6.93, 13.35], [0.0, 2.7, 13.54], [2.75, 4.5, 13.85], [2.75, 0.27, 14.04], [1.79, 6.53, 14.27], [3.42, 2.19, 14.34], [4.38, 7.43, 14.99], [1.12, 3.49, 15.38], [2.09, 0.59, 16.04], [3.71, 4.39, 16.1], [2.75, 2.51, 16.33], [2.75, 6.43, 16.52], [0.0, 0.08, 16.83], [5.5, 3.99, 17.02], [4.54, 2.11, 17.25], [0.67, 5.91, 17.31], [1.63, 3.01, 17.97], [3.88, 7.21, 18.35], [4.84, 4.31, 19.01], [0.96, 8.11, 19.07], [0.0, 6.23, 19.3], [0.0, 2.01, 19.5], [2.75, 3.8, 19.8], [2.75, 7.71, 20.0], [1.79, 5.83, 20.23], [3.42, 1.5, 20.29], [4.38, 6.73, 20.95], [1.12, 2.8, 21.33], [2.1, 8.04, 22.02], [3.72, 3.72, 22.1], [2.77, 1.81, 22.26], [2.81, 5.77, 22.54], [0.01, 7.53, 22.81], [0.03, 3.31, 22.98], [4.59, 1.43, 23.13], [0.72, 5.23, 23.28], [1.65, 2.3, 23.89], [4.0, 6.54, 24.39], [5.02, 3.57, 25.05], [1.08, 7.44, 25.22], [0.17, 5.52, 25.29], [0.08, 1.17, 25.31], [2.9, 2.97, 25.64], [2.92, 7.04, 26.1], [1.98, 5.1, 26.17], [3.54, 0.78, 25.81], [4.54, 5.95, 26.93], [3.83, 8.35, 6.56], [5.06, 13.74, 7.18], [0.91, 9.42, 7.27], [5.43, 15.7, 7.53], [5.49, 11.47, 7.64], [2.92, 13.46, 7.94], [2.73, 9.04, 8.08], [1.75, 15.31, 8.41], [3.36, 11.05, 8.28], [4.33, 16.23, 9.17], [1.13, 12.3, 9.41], [2.09, 9.44, 10.08], [3.7, 13.23, 10.13], [2.74, 11.34, 10.35], [2.74, 15.27, 10.61], [0.01, 8.92, 10.88], [0.0, 12.83, 11.06], [4.54, 10.96, 11.27], [0.66, 14.74, 11.37], [1.63, 11.85, 12.02], [3.88, 16.05, 12.4], [4.84, 13.15, 13.06], [0.96, 8.81, 13.12], [0.0, 15.07, 13.35], [0.0, 10.84, 13.54], [2.75, 12.63, 13.85], [2.75, 8.41, 14.04], [1.79, 14.67, 14.27], [3.42, 10.33, 14.34], [4.38, 15.57, 14.99], [1.12, 11.63, 15.38], [2.09, 8.73, 16.04], [3.71, 12.53, 16.1], [2.75, 10.65, 16.33], [2.75, 14.56, 16.52], [0.0, 8.22, 16.83], [5.5, 12.13, 17.02], [4.54, 10.25, 17.25], [0.67, 14.05, 17.31], [1.63, 11.15, 17.97], [3.88, 15.35, 18.35], [4.84, 12.45, 19.01], [0.96, 16.25, 19.07], [0.0, 14.37, 19.3], [0.0, 10.15, 19.5], [2.75, 11.94, 19.8], [2.75, 15.85, 20.0], [1.79, 13.97, 20.23], [3.42, 9.63, 20.29], [4.38, 14.87, 20.95], [1.12, 10.94, 21.33], [2.09, 16.18, 21.96], [3.7, 11.82, 22.05], [2.75, 9.97, 22.3], [2.68, 13.83, 22.44], [5.48, 15.67, 22.67], [5.48, 11.41, 22.99], [4.55, 9.55, 23.22], [0.6, 13.31, 23.23], [1.64, 10.51, 23.97], [3.75, 14.57, 24.22], [4.78, 11.77, 25.03], [0.92, 15.51, 24.72], [5.37, 13.75, 25.18], [0.05, 9.5, 25.55], [2.66, 11.44, 25.83], [2.62, 15.3, 25.8], [1.55, 13.38, 26.25], [3.55, 8.99, 26.43], [4.25, 14.28, 26.84], [1.71, 0.31, 38.1], [1.75, 3.03, 38.09], [3.1, 1.65, 38.25], [0.35, 15.21, 38.25], [4.49, 3.0, 37.98], [4.47, 0.28, 37.98], [3.09, 15.22, 36.44], [0.35, 1.65, 36.44], [0.53, 15.2, 36.2], [2.92, 1.63, 36.2], [4.32, 3.13, 34.48], [4.64, 0.43, 34.47], [0.34, 15.19, 34.36], [3.11, 1.62, 34.36], [1.85, 0.14, 34.13], [1.61, 2.86, 34.13], [0.36, 1.56, 32.52], [3.12, 15.12, 32.56], [3.37, 1.54, 32.5], [0.11, 15.21, 32.49], [1.76, 0.28, 30.48], [1.87, 2.93, 30.65], [3.21, 1.57, 30.5], [0.4, 15.17, 30.47], [4.53, 2.87, 30.38], [4.54, 0.21, 30.06], [3.13, 15.0, 28.84], [0.67, 1.72, 28.77], [1.5, 16.04, 27.46], [2.6, 2.53, 27.84], [1.71, 11.16, 38.1], [1.75, 13.88, 38.09], [3.1, 12.5, 38.25], [0.35, 9.79, 38.25], [4.49, 13.85, 37.98], [4.47, 11.14, 37.98], [3.09, 9.79, 36.44], [0.35, 12.51, 36.44], [0.53, 9.77, 36.2], [2.92, 12.48, 36.2], [4.32, 13.99, 34.48], [4.64, 11.28, 34.47], [0.34, 9.76, 34.36], [3.11, 12.48, 34.36], [1.85, 10.99, 34.13], [1.61, 13.71, 34.13], [0.35, 12.42, 32.45], [3.09, 9.71, 32.53], [3.35, 12.43, 32.34], [0.08, 9.75, 32.5], [1.57, 11.08, 30.53], [1.77, 13.86, 30.53], [3.14, 12.37, 30.43], [0.29, 9.69, 30.49], [4.69, 13.74, 30.29], [4.49, 10.96, 30.17], [2.91, 9.66, 28.7], [0.45, 12.38, 28.56], [0.98, 10.41, 27.46], [2.97, 12.31, 28.54], [1.71, 5.74, 38.1], [1.75, 8.45, 38.09], [3.1, 7.08, 38.25], [0.35, 4.36, 38.25], [4.49, 8.42, 37.98], [4.47, 5.71, 37.98], [3.09, 4.37, 36.44], [0.35, 7.08, 36.44], [0.53, 4.34, 36.2], [2.92, 7.05, 36.2], [4.32, 8.56, 34.48], [4.64, 5.85, 34.47], [0.34, 4.34, 34.36], [3.11, 7.05, 34.36], [1.85, 5.57, 34.13], [1.61, 8.28, 34.13], [0.33, 7.0, 32.54], [3.12, 4.26, 32.49], [3.34, 7.11, 32.5], [0.1, 4.29, 32.43], [1.68, 5.74, 30.66], [1.72, 8.44, 30.57], [3.06, 7.06, 30.54], [0.34, 4.29, 30.57], [4.5, 8.33, 30.15], [4.36, 5.69, 30.47], [3.02, 4.5, 28.7], [0.27, 6.83, 28.77], [0.46, 4.33, 28.72], [2.47, 7.14, 28.14]], "largest_force_eV_per_A": 0.077}, "notes_on_the_results": {"warnings": ["The joined cell has rearranged, moving an atom of O in LaCuO₃ by 1.7 Å, and another search could end elsewhere.", "The crystals have begun to react or mix, and the values include that. These atoms have lost at least half of their shortest bonds to their own crystal, and are bonded to the other: 1 O of LaCuO₃ (from Cu to Sn) and 2 O of LaCuO₃ (from Cu to Ca)."]}, "run_times": ["structure search with the learned potential PET-MAD and D3 (230 atoms): 731 s on 16 vCPUs (AMD EPYC).", "r²SCAN+rVV10 potentials and edges of a bulk crystal in our DFT code (10 atoms): 6 s on 16 vCPUs (AMD EPYC).", "HSE06 band edges of a bulk crystal in our DFT code (10 atoms): 25 s on 16 vCPUs (Intel Xeon).", "r²SCAN+rVV10 relaxation of a slab in our DFT code, 5 runs (90 to 230 atoms): 88 to 2,167 s each on 16 vCPUs (AMD EPYC).", "r²SCAN+rVV10 single point of a slab in our DFT code, 2 runs (230 atoms): 286 to 525 s each on 60 vCPUs (AMD EPYC, Intel Xeon).", "r²SCAN+rVV10 single point of a slab in our DFT code, 3 runs (90 to 140 atoms): 67 to 188 s each on 16 vCPUs (AMD EPYC)."]}